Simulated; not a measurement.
{"material": "Pnnm InS(010) on P-3m1 Bi₄GeTe₇(0001)", "family": "junctions of semiconductors and insulators", "design": {"substrate": "Bi4GeTe7", "film": "InS", "fit": 1}, "method": "Our DFT code. r²SCAN+rVV10 with PAW at 480 eV and a dipole correction, on two stoichiometric slabs that meet at one interface, in vacuum. A metal's slab is about 12 Å thick, and another's about 18 to 22 Å, or less in the densest crystals. The learned potential PET-MAD, with D3, thins the strained film, relaxes each slab's far face, and searches the placings of a few stored endings. It moves a magnetic metal, and some other magnets, only as a whole, and those thin as a usual metal does. For up to three pairs of endings, DFT then relaxes up to 6 Å on each side of the interface, with the rest of the film rigid, and the same atoms of each slab alone. The values are those of the pair with the highest work of separation less the cost of its two cuts, which is the potential's less what the bare slabs gain in DFT. Band edges are the unstrained bulk crystals' in HSE06, plus spin–orbit shifts from r²SCAN in VASP where an element is as heavy as Cu (in a magnet, only with Se, Br, Te or I). They are lined up by the atoms' potentials in each slab's middle, and followed to the interface along any field there. Where a metal's carriers enter r²SCAN's own bands, they are read just behind the relaxed atoms. The crystals were relaxed once beforehand in VASP's r²SCAN+rVV10, and PET-MAD ranked their faces.", "check_against_measurements": {"summary": "The valence offsets were compared with published measurements on 103 pairs, whatever face was measured, and the conduction offsets on 40, many of them derived from measured gaps. They were 0.91 and 0.93 eV off (root mean square). Half of the valence offsets were within 0.38 eV, but 19 missed by over 1 eV, and the worst by 3.9 eV. Sorted afterwards, those with a face that is said to be made neutral by a partly filled plane, or with a warning of a field, did no better than predicting no change, and those with a gap of over 6 eV were about 1.2 eV off. The work and the dipole are unchecked. About a fifth of the library was added after this comparison: most of its magnets, ordered alloys and semimetals, every crystal of over 24 atoms, and those with Pr, Nd or a noble gas.", "properties": {"valence offset": {"bar": "missed, with a mean error in a change of 0.92 eV, against a bar of 0.35 and 1.76 for predicting no change", "least_change_taken_as_resolved": "0.95 eV"}, "conduction offset": {"bar": "missed, with a mean error in a change of 0.70 eV, against a bar of 0.35 and 1.42 for predicting no change", "least_change_taken_as_resolved": "0.95 eV"}}}, "no_result": "The band edges of bulk Bi₄GeTe₇ couldn't be calculated, so no DFT was run on the interface. The electrons did not reach self-consistency.", "run_times": ["structure search with the learned potential PET-MAD and D3 (64 atoms): 95 s on 16 vCPUs (AMD EPYC).", "r²SCAN+rVV10 potentials and edges of a bulk crystal in our DFT code, 2 runs (8 to 12 atoms): 7 to 10 s each on 16 vCPUs (AMD EPYC, Intel Xeon).", "HSE06 band edges of a bulk crystal in our DFT code, 2 runs (8 to 12 atoms): 8 to 29 s each on 16 vCPUs (AMD EPYC)."]}